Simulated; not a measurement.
{"formula": "BaCaZnSb2", "space_group": "Cmc2_1", "property": "Bader charges", "method": {"name": "r²SCAN+rVV10, with Bader's analysis of the density", "program": "our DFT code", "known_error": "In our tests on over 100 crystals, our DFT code's and VASP's mean charges of an element differed by 0.01 e in the median, and by about 0.3 e at most, in perchlorates, where our DFT code's match a calculation with all the electrons."}, "notes": ["Sites are numbered by element in the order of the structure's list, and are given only where an element's atoms differ by 0.05 e or more.", "A Bader charge is not an oxidation state: in a salt it's usually smaller, and in an alloy it also counts how the atoms share the space.", "Our own script averages the atoms' charges, and gives any maximum of the density on a bond between two like atoms of a non-metal or metalloid to those atoms.", "The values leave out spin–orbit coupling.", "The remaining notes are on the crystal's structure and ground state.", "With spin–orbit coupling a gap in r²SCAN+rVV10 is usually too narrow, so it needn't be nearer the real one than the gap without."], "caution": "The crystal's structure or ground state is in some doubt; see the notes after the results.", "structure": {"cell": {"a": 4.639, "b": 18.239, "c": 7.35}, "sites": [["Ba", "4a", 0, 0.2018, 0], ["Ca", "4a", 0, 0.0165, 0.2797], ["Zn", "4a", 0, 0.4121, 0.1242], ["Sb", "4a", 0, 0.1572, 0.5261], ["Sb", "4a", 0, 0.4409, 0.5009]], "relaxed_in": "r²SCAN+rVV10", "starting_structure": "a guess, made by putting other elements into another crystal's structure, and relaxing or resizing it with learned potentials"}, "values": {"mean_charges_e": {"Ba": 1.31, "Ca": 1.38, "Zn": 0.17, "Sb": -1.43}, "charges_of_unlike_sites_e": {"Sb1": -1.38, "Sb2": -1.48}, "mean_basin_volumes_Å3": {"Ba": 30.6, "Ca": 14.5, "Zn": 19.2, "Sb": 45.6}}, "ground_state": {"method": "r²SCAN+rVV10", "program": "our DFT code", "energy_above_hull_meV_per_atom": 0, "magnetic_order": "none"}, "notes_on_the_results": {"notes": ["The remaining notes are on the crystal's structure and ground state.", "In r²SCAN+rVV10, a gap as narrow as this crystal's is often half the real one, or less."]}, "run_times": {"this_property": ["Our DFT code, r²SCAN+rVV10 single point with Bader charges (10 atoms, 120 k-points): 38 s on 4 vCPUs (AMD EPYC)."]}}